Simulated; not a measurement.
{"formula": "Ag6SiO4(SeO4)", "space_group": "I4_1/amd", "property": "pair of antisites", "of": {"defect": "Ag and Si on each other's sites", "charge": 0}, "method": {"name": "r²SCAN supercell, relaxed in a fixed cell", "program": "dft", "known_error": "It wasn't checked against measurement; in our tests larger cells changed it by up to 0.52 eV, and may change it by more where the two atoms aren't neighbours or leave their sites."}, "notes": ["An element's sites are numbered in the order in which the structure lists them.", "The remaining notes are on the crystal's structure and ground state.", "r²SCAN puts Cu's and Ag's filled d levels too high, so such a compound's gap is typically 0.8 to 1.5 eV too narrow, and can close."], "values": {"energy_to_exchange_two_nearby_atoms_eV": null}, "structure": {"origin_choice": 2, "cell": {"a": 7.024, "c": 18.122}, "sites": [["Ag", "8e", 0, 0.25, 0.111], ["Ag", "16f", 0.2022, 0, 0], ["Si", "4a", 0, 0.75, 0.125], ["Se", "4b", 0, 0.25, 0.375], ["O", "16h", 0, 0.057, 0.4268], ["O", "16h", 0, 0.0577, 0.8231]], "relaxed_in": "r²SCAN", "starting_structure": "a guess, made by putting other elements into another crystal's structure, and relaxing or resizing it with learned potentials"}, "ground_state": {"method": "r²SCAN", "program": "dft", "energy_above_hull_meV_per_atom": 0, "magnetic_order": "none"}, "notes_on_the_results": {"notes": ["Its energy isn't settled. With both atoms back on their own sites, the supercell doesn't return to the crystal's state, but stays 2.81 eV above it. In a supercell of 64 atoms that repeats every 9.9 Å, the calculation gave 4.86 eV for the exchange of Ag2–Si (3.20 Å). Relaxed again without the swap, the supercell stays 2.81 eV above the undistorted crystal, so the swap is set against the undistorted one, with only 0.05 eV taken off for that. A lone swap's energy in this crystal may be very different, so nothing here counts as a value. A learned potential (PET-OMat) gave DFT its first guess."]}, "run_times": {"this_property": ["The learned potential PET-OMat, relaxations of a supercell with an antisite pair (64 atoms, 2 defect positions): 3.2 min on 16 vCPUs (AMD EPYC).", "r²SCAN relaxation in a fixed cell, 4 runs (64 atoms, 16 k-points): from 51 s (spin-polarised, 3 steps) to 5.1 min (18 steps) on 16 vCPUs, summing to 11 min.", "r²SCAN single point, 7 runs: from 46 s (32 atoms, 360 k-points) to 8.1 min (64 atoms, 180 k-points) on 16 vCPUs (Intel Xeon), summing to 22 min.", "r²SCAN single point (32 atoms, 32 k-points): 26 s on 4 vCPUs (Intel Xeon).", "Together these used 9.7 vCPU-hours.", "Its runs, timed or not, include those on the perfect crystal."]}}